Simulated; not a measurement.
{"formula": "Rb2LiTaSe4", "space_group": "Fddd", "property": "Bader charges", "method": {"name": "r²SCAN+rVV10, with Bader's analysis of the density", "program": "our DFT code", "known_error": "In our tests on over 100 crystals, our DFT code's and VASP's mean charges of an element differed by 0.01 e in the median, and by about 0.3 e at most, in perchlorates, where our DFT code's match a calculation with all the electrons."}, "notes": ["A Bader charge is not an oxidation state: in a salt it's usually smaller, and in an alloy it also counts how the atoms share the space.", "Our own script averages the atoms' charges, and gives any maximum of the density on a bond between two like atoms of a non-metal or metalloid to those atoms.", "The values leave out spin–orbit coupling.", "The remaining notes are on the crystal's structure and ground state.", "The gap in r²SCAN+rVV10 is typically 20 to 30% too narrow, by our tests."], "caution": "The crystal's structure or ground state is in some doubt; see the notes after the results.", "values": {"mean_charges_e": {"Rb": 0.83, "Li": 0.87, "Ta": 1.78, "Se": -1.08}, "mean_basin_volumes_Å3": {"Rb": 29.9, "Li": 3.7, "Ta": 16.1, "Se": 43.5}}, "structure": {"origin_choice": 2, "cell": {"a": 6.145, "b": 13.664, "c": 24.158}, "sites": [["Rb", "16g", 0.125, 0.125, 0.4455], ["Li", "8a", 0.125, 0.125, 0.125], ["Ta", "8b", 0.125, 0.125, 0.625], ["Se", "32h", 0.1039, 0.2742, 0.9315]], "relaxed_in": "r²SCAN+rVV10", "starting_structure": "a guess, made by putting other elements into another crystal's structure, and relaxing or resizing it with learned potentials"}, "ground_state": {"method": "r²SCAN+rVV10", "program": "our DFT code", "energy_above_hull_meV_per_atom": 0, "magnetic_order": "none"}, "notes_on_the_results": {"notes": ["The remaining notes are on the crystal's structure and ground state.", "Learned potentials relaxed some other structures of this formula and put them higher, and DFT didn't calculate them, so one may still be lower."]}, "run_times": {"this_property": ["Our DFT code, r²SCAN+rVV10 single point with Bader charges (16 atoms, 80 k-points): 19 s on 16 vCPUs (Intel Xeon)."]}}